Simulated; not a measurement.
{"series": "Single impacts of Ar on Si(100)-(2×1), with one Br on each dimer atom, along the normal, aimed at a point 0.1 Å from the highest Si atom", "what_changes": "the impact's energy", "about": "These values are gathered from the members' own records, and the series may have further members that aren't given here. A pair of members is compared in the methods that have both. The methods disagree on it if two put it in opposite orders, each by more than any stated margin, and it's otherwise too close to tell if one is within that margin. Signs are counted likewise. A percentage is null where the mean size is within the margin. Agreement between methods doesn't show that they're right.", "quantities": [{"quantity": "the share of its energy that the projectile takes away, in %", "methods_and_checks": ["Each value is from one trajectory of a neutral atom into a slab at rest, by Born–Oppenheimer dynamics in VASP in the functional that is named. It hasn't been checked against measurements. The periodic cells are small, which can change what leaves and the damage. Such cells were tested against much larger ones with Ar, on a learned potential. Where either cell lost an atom off its top, both lost as many in about 70%. The counts of broken bonds differed by 28% of their mean. Bonds are judged by distance."], "members": [{"member": "15 eV", "note": "In r²SCAN: The Ar is reflected, and keeps 3.79 eV (25.2% of its energy). Nothing else leaves within 418 fs. Its own record lists a doubt.", "r²SCAN": 25.2}, {"member": "25 eV", "note": "In r²SCAN: The Ar is reflected, and keeps 4.70 eV (18.8% of its energy). Nothing else leaves within 570 fs. Once relaxed, atoms of the slab that have moved by over 1 Å: 3 Si and 2 Br (the deepest began level with the host's top). The furthest move is 5.02 Å. Bonds between its remaining atoms that are broken: 3 Si–Si and 1 Si–Br. New ones: 3 Si–Br and 1 Si–Si (2.35 to 2.48 Å).", "r²SCAN": 18.8}, {"member": "35 eV", "note": "In r²SCAN: The Ar is reflected, and keeps 4.79 eV (13.7% of its energy). Nothing else leaves within 536 fs. Once relaxed, atoms of the slab that have moved by over 1 Å: 1 Si and 2 Br (the deepest began level with the host's top), of which 1 took a like atom's place. The furthest move is 3.76 Å. Bonds between its remaining atoms that are broken: 2 Si–Br and 1 Si–Si. New ones: 3 Si–Br (2.23 to 2.41 Å). Its own record lists a doubt.", "r²SCAN": 13.7}, {"member": "50 eV", "note": "It's left out, since recoils collided across the periodic cell's side. Its own record lists a doubt."}, {"member": "75 eV", "note": "It's left out, since recoils collided across the periodic cell's side. Its own record lists a doubt."}]}, {"quantity": "the projectile's greatest depth beneath the host's highest atom, in Å", "methods_and_checks": ["Each value is from one trajectory of a neutral atom into a slab at rest, by Born–Oppenheimer dynamics in VASP in the functional that is named. It hasn't been checked against measurements."], "members": [{"member": "15 eV", "note": "Its own record lists a doubt.", "r²SCAN": -3.4}, {"member": "25 eV", "r²SCAN": -3.12}, {"member": "35 eV", "note": "Its own record lists a doubt.", "r²SCAN": -2.85}, {"member": "50 eV", "note": "Its own record lists a doubt.", "r²SCAN": -2.43}, {"member": "75 eV", "note": "Its own record lists a doubt.", "r²SCAN": -0.51}]}, {"quantity": "the greatest kinetic energy of any of the slab's atoms, in eV", "methods_and_checks": ["Each value is from one trajectory of a neutral atom into a slab at rest, by Born–Oppenheimer dynamics in VASP in the functional that is named. It hasn't been checked against measurements."], "members": [{"member": "15 eV", "note": "Its own record lists a doubt.", "r²SCAN": 7.76}, {"member": "25 eV", "r²SCAN": 13.14}, {"member": "35 eV", "note": "Its own record lists a doubt.", "r²SCAN": 17.97}, {"member": "50 eV", "note": "Its own record lists a doubt.", "r²SCAN": 24.24}, {"member": "75 eV", "note": "Its own record lists a doubt.", "r²SCAN": 32.91}]}, {"quantity": "the potential energy at the step with the greatest force on the projectile, in eV", "methods_and_checks": ["Single points in VASP on structures from one r²SCAN trajectory for each member, counted from the slab at rest and the projectile far away. All the methods share those structures, and what an impact leaves is partly chance, so their agreement doesn't make a jump between members a trend. No such energy has been checked against a measurement."], "members": [{"member": "15 eV", "note": "Its own record lists a doubt.", "r²SCAN": 9.16, "r²SCAN+rVV10": 9.04, "PBEsol": 8.51, "RPBE": 9.32}, {"member": "25 eV", "r²SCAN": 14.56, "r²SCAN+rVV10": 14.43, "PBEsol": 13.66, "RPBE": 14.67}, {"member": "35 eV", "note": "Its own record lists a doubt.", "r²SCAN": 19.35, "r²SCAN+rVV10": 19.2, "PBEsol": 18.27, "RPBE": 19.45}, {"member": "50 eV", "note": "Its own record lists a doubt.", "r²SCAN": 25.8, "r²SCAN+rVV10": 25.64, "PBEsol": 24.55, "RPBE": 25.92}, {"member": "75 eV", "note": "Its own record lists a doubt.", "r²SCAN": 35.13, "r²SCAN+rVV10": 34.97, "PBEsol": 33.8, "RPBE": 35.32}], "agreement": {"margin": 0.2, "all methods": {"on_each_member's_sign": {"agree": 5, "disagree": 0}, "on_each_pair's_order": {"agree": 10, "disagree": 0}}, "r²SCAN+rVV10 against r²SCAN": {"on_each_member's_sign": {"agree": 5, "disagree": 0}, "on_each_pair's_order": {"agree": 10, "disagree": 0}, "mean_difference": -0.144, "mean_absolute_difference_as_percent_of_the_mean_size": 0.7, "mean_absolute_difference_in_changes_between_members_as_percent_of_their_mean_size": 0.2}, "PBEsol against r²SCAN": {"on_each_member's_sign": {"agree": 5, "disagree": 0}, "on_each_pair's_order": {"agree": 10, "disagree": 0}, "mean_difference": -1.04, "mean_absolute_difference_as_percent_of_the_mean_size": 5.0, "mean_absolute_difference_in_changes_between_members_as_percent_of_their_mean_size": 2.7}, "RPBE against r²SCAN": {"on_each_member's_sign": {"agree": 5, "disagree": 0}, "on_each_pair's_order": {"agree": 10, "disagree": 0}, "mean_difference": 0.136, "mean_absolute_difference_as_percent_of_the_mean_size": 0.7, "mean_absolute_difference_in_changes_between_members_as_percent_of_their_mean_size": 0.4}}}, {"quantity": "the lasting energy of the relaxed slab and of all that left it, in eV", "methods_and_checks": ["Single points in VASP on structures from one r²SCAN trajectory for each member, counted from the slab at rest and the projectile far away. All the methods share those structures, and what an impact leaves is partly chance, so their agreement doesn't make a jump between members a trend. No such energy has been checked against a measurement. The periodic cells are small, which can change what leaves and the damage. Such cells were tested against much larger ones with Ar, on a learned potential. Where either cell lost an atom off its top, both lost as many in about 70%. The counts of broken bonds differed by 28% of their mean. Bonds are judged by distance."], "members": [{"member": "15 eV", "note": "It's left out, since a repeat in a larger cell disagrees on whether any bond is left broken. Its own record lists a doubt."}, {"member": "25 eV", "note": "One k-point couples the damage to its periodic images, so each method's value includes +0.25 eV, by which a shifted 2×2 mesh changes r²SCAN's on the same structures.", "r²SCAN": 4.17, "r²SCAN+rVV10": 4.04, "PBEsol": 3.49, "RPBE": 4.15}, {"member": "35 eV", "note": "One k-point couples the damage to its periodic images, so each method's value includes +0.20 eV, by which a shifted 2×2 mesh changes r²SCAN's on the same structures. Its own record lists a doubt.", "r²SCAN": 2.61, "r²SCAN+rVV10": 2.53, "PBEsol": 2.17, "RPBE": 2.75}, {"member": "50 eV", "note": "It's left out, since recoils collided across the periodic cell's side. Its own record lists a doubt."}, {"member": "75 eV", "note": "It's left out, since recoils collided across the periodic cell's side. Its own record lists a doubt."}], "agreement": {"margin": 0.3, "all methods": {"on_each_member's_sign": {"agree": 2, "disagree": 0}, "on_each_pair's_order": {"agree": 1, "disagree": 0}}, "r²SCAN+rVV10 against r²SCAN": {"on_each_member's_sign": {"agree": 2, "disagree": 0}, "on_each_pair's_order": {"agree": 1, "disagree": 0}, "mean_difference": -0.105, "mean_absolute_difference_as_percent_of_the_mean_size": 3.1, "mean_absolute_difference_in_changes_between_members_as_percent_of_their_mean_size": 3.2}, "PBEsol against r²SCAN": {"on_each_member's_sign": {"agree": 2, "disagree": 0}, "on_each_pair's_order": {"agree": 1, "disagree": 0}, "mean_difference": -0.56, "mean_absolute_difference_as_percent_of_the_mean_size": 16.5, "mean_absolute_difference_in_changes_between_members_as_percent_of_their_mean_size": 15.4}, "RPBE against r²SCAN": {"on_each_member's_sign": {"agree": 2, "disagree": 0}, "on_each_pair's_order": {"agree": 1, "disagree": 0}, "mean_difference": 0.06, "mean_absolute_difference_as_percent_of_the_mean_size": 2.4, "mean_absolute_difference_in_changes_between_members_as_percent_of_their_mean_size": 10.3}}}]}